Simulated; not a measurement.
{"formula": "Ba3Pd4As4", "space_group": "Pmmm", "property": "orbital make-up of the electronic states", "method": {"name": "r²SCAN, with Löwdin's projections of the states", "program": "our DFT code", "known_error": "In our tests on 61 crystals, our DFT code and VASP agreed within 0.05 eV on a centre and 1 point on a share nine times in ten, but another choice of orbitals often changes a share by 10 to 60% of itself, and typically moves a centre by 0.1 eV, or by 0.3 for an early metal's d and 0.7 for a metal's p."}, "notes": ["Our DFT code projects the states on free atoms' orbitals, made orthogonal by Löwdin's method, and our own script averages over energy, so counts and shares are approximate.", "A shell's centre is the mean energy of the middle 80% of its filled states, over all its element's atoms, and its marks are the means around their 10% and 90% points. Its count includes its share of the bonds, so a formally empty shell has one too.", "Energies are from the Fermi level, and states are counted down to −12 eV, or −17 for Ba 5p, As 4s and As 4p. A shell may have gaps between its marks, so its centre is a mean and needn't be a level. Weight in a distant band can pull a mark far out, and the centre too.", "Densities of states are of both spins, and are converged to about 5%, except beside narrow peaks and in dips. Those at the Fermi level are averaged over about 0.1 eV, so beside a steep edge they take in its tail.", "The rest of the states lies in shells that aren't named, such as most elements' outer s, or in no orbital, as between the atoms. Most metals' empty p shells aren't projected on, so their neighbours' counts and shares take in part of that weight.", "The empty d shell of Ba is projected on for the shares, and not for the counts.", "The d shell of Ba is wide enough to take in part of the neighbours' states, so its weight at the Fermi level can be too high.", "These states are calculated without spin–orbit coupling, which would split Ba 5p."], "structure": {"cell": {"a": 4.433, "b": 4.552, "c": 12.854}, "sites": [["Ba", "1a", 0, 0, 0], ["Ba", "2s", 0.5, 0, 0.2986], ["Pd", "1c", 0, 0, 0.5], ["Pd", "1h", 0.5, 0.5, 0.5], ["Pd", "2r", 0, 0.5, 0.1922], ["As", "2r", 0, 0.5, 0.3913], ["As", "2t", 0.5, 0.5, 0.1008]], "relaxed_in": "r²SCAN", "starting_structure": "a guess, made by putting other elements into another crystal's structure, and relaxing or resizing it with learned potentials"}, "values": {"filled_shells": {"Ba 5p": {"electrons_per_atom": 6.0, "centre_eV": -13.3, "lower_mark_eV": -13.7, "upper_mark_eV": -12.1}, "Pd 4d": {"electrons_per_atom": 9.4, "centre_eV": -2.8, "lower_mark_eV": -4.3, "upper_mark_eV": -1.4}, "As 4s": {"electrons_per_atom": 1.7, "centre_eV": -10.92, "lower_mark_eV": -13.0, "upper_mark_eV": -6.6}, "As 4p": {"electrons_per_atom": 4.0, "centre_eV": -2.96, "lower_mark_eV": -5.8, "upper_mark_eV": -0.6}}, "states_at_the_fermi_level_per_eV_per_atom": 0.32, "mean_states_per_eV_per_atom_in_ranges_from_the_fermi_level": {"−1.5 to 0 eV": 0.62, "−0.3 to 0 eV": 0.35, "0 to 0.3 eV": 0.31, "0 to 1.5 eV": 0.29}, "shares_at_the_fermi_level_percent": {"As 4p": 48, "Pd 4d": 23, "Ba 5d": 20, "As 4s": 2, "the rest": 6}, "states_at_the_fermi_level_per_eV_per_atom_of_its_element": {"Ba 5d": 0.23, "Pd 4d": 0.2, "As 4s": 0.018, "As 4p": 0.42}}, "ground_state": {"method": "r²SCAN", "program": "our DFT code", "energy_above_hull_meV_per_atom": 0, "magnetic_order": "none"}, "notes_on_the_results": {"notes": ["Within 1.5 eV of the Fermi level the density of states, per eV and atom and averaged over about 0.1 eV, is highest (0.84) at −0.55 eV. Within 1.5 eV of the Fermi level it is lowest (0.12) at +0.65 eV.", "The remaining notes are on the crystal's structure and ground state.", "An estimate puts this formula's other structure higher. It rests on a stored DFT result in VASP's r²SCAN, shifted by a fit to the scale of our DFT code's r²SCAN. Only the shift depends on a structure that a learned potential relaxed."]}, "run_times": {"this_property": ["Our DFT code, r²SCAN single point with density of states, 2 runs (11 atoms, 192 k-points, 1,125-point k-mesh for the density of states): 26 to 49 s each on 16 vCPUs.", "Of these, the runs added for the analysis of the shells (methods run: r²SCAN) used 6.9 vCPU-minutes.", "Of these, the runs added for the analysis of the Fermi level (methods run: r²SCAN) used 13 vCPU-minutes.", "A calculation may also rest on runs that weren't added for it."]}}